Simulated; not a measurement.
{"series": "Adsorption of CHx on Ir(111), with a quarter layer of O in fcc hollows (2×2)", "what_changes": "the number of H", "about": "These values are gathered from the members' own records, and the series may have further members that aren't given here. A pair of members is compared in the methods that have both. The methods disagree on it if two put it in opposite orders, each by more than any stated margin, and it's otherwise too close to tell if one is within that margin. Signs are counted likewise. A percentage is null where the mean size is within the margin. Agreement between methods doesn't show that they're right.", "quantities": [{"quantity": "adsorption energy, in eV", "methods_and_checks": ["Plane-wave PAW DFT, with one adsorbate in a periodic slab's cell. A learned potential proposed the poses, r²SCAN+rVV10 relaxed the best, and the other functionals took its lowest structure, which they relaxed again on metals and left as it was elsewhere, so another form may be lower in them. Each value is for the lowest structure found in which the adsorbate stays whole, counted from the clean slab and the free adsorbate, and is negative for binding. A member that reacted in every start, or in effect in its lowest structure, is missing. Reactions weren't searched for and no barrier was calculated, so a member with no remark on a lower product may be only metastable too. Members can also differ in their cell, as each one's coverage shows, and unlike surfaces in their slab's thickness and in how fully they're ended."], "members": [{"member": "CH2", "note": "1.0 per nm²; C bonded to the surface's Ir at 2.05 Å; the search also met a lower product of a reaction, at -4.61 eV in r²SCAN+rVV10; its class is unchecked against measurements", "r²SCAN+rVV10": -4.12, "rev-vdW-DF2": -4.25, "vdW-DF2": -3.57, "RPBE": -3.67}, {"member": "CH3", "note": "1.0 per nm²; C bonded to the surface's Ir at 2.10 Å; its class is unchecked against measurements", "r²SCAN+rVV10": -2.27, "rev-vdW-DF2": -2.33, "vdW-DF2": -1.87, "RPBE": -1.72}, {"member": "CH4", "note": "1.0 per nm²; H partly bonded to the surface's Ir at 2.20 Å; its class is unchecked against measurements", "r²SCAN+rVV10": -0.28, "rev-vdW-DF2": -0.21, "vdW-DF2": -0.18}], "agreement": {"margin": 0.05, "all methods": {"on_each_member's_sign": {"agree": 3, "disagree": 0}, "on_each_pair's_order": {"agree": 3, "disagree": 0}}, "rev-vdW-DF2 against r²SCAN+rVV10": {"on_each_member's_sign": {"agree": 3, "disagree": 0}, "on_each_pair's_order": {"agree": 3, "disagree": 0}, "mean_difference": -0.04, "mean_absolute_difference_as_percent_of_the_mean_size": 3.9, "mean_absolute_difference_in_changes_between_members_as_percent_of_their_mean_size": 5.2}, "vdW-DF2 against r²SCAN+rVV10": {"on_each_member's_sign": {"agree": 3, "disagree": 0}, "on_each_pair's_order": {"agree": 3, "disagree": 0}, "mean_difference": 0.35, "mean_absolute_difference_as_percent_of_the_mean_size": 15.7, "mean_absolute_difference_in_changes_between_members_as_percent_of_their_mean_size": 11.7}, "RPBE against r²SCAN+rVV10": {"on_each_member's_sign": {"agree": 2, "disagree": 0}, "on_each_pair's_order": {"agree": 1, "disagree": 0}, "mean_difference": 0.5, "mean_absolute_difference_as_percent_of_the_mean_size": 15.6, "mean_absolute_difference_in_changes_between_members_as_percent_of_their_mean_size": 5.4}}}]}